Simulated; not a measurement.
{"formula": "ScCu2", "space_group": "I4/mmm", "property": "plasma frequency and Fermi velocity", "method": {"name": "r²SCAN", "program": "The DFT code and BoltzTraP2 26.3.1", "known_error": "In our tests on 28 metals, its plasma frequencies missed the measured ones by 13% in the median and were mostly too high, most of all in the magnets Fe and FeSn, at 1.7 and 2.6 times the measured."}, "notes": ["BoltzTraP2 interpolated the bands from 387 irreducible k-points. The sums over the Fermi surface are at 300 K, without spin–orbit coupling. The plasma frequency is Drude's, unscreened. All electrons are taken to have one mean free path λ, which isn't calculated. Correlations that make electrons heavier are left out."], "caution": "The crystal's structure or ground state is in some doubt; see the notes after the results.", "values": {"plasma_frequency_eV": 4.71, "rms_fermi_velocity_1e5_m_per_s": 5.87, "resistivity_times_mean_free_path_1e-16_ohm_m2": 14.0, "lowest_plasma_frequency_eV": 4.18, "highest_plasma_frequency_eV": 4.95, "resistivity_times_mean_free_path_along_best_axis_1e-16_ohm_m2": 13.2, "resistivity_times_mean_free_path_along_worst_axis_1e-16_ohm_m2": 16.0}, "structure": {"cell": {"a": 3.269, "c": 8.327}, "sites": [["Sc", "2a", 0, 0, 0], ["Cu", "4e", 0, 0, 0.3253]], "relaxed_in": "r²SCAN", "starting_structure": "a guess, made by putting other elements into another crystal's structure, and relaxing or resizing it with learned potentials"}, "ground_state": {"method": "r²SCAN", "program": "dft", "energy_above_hull_meV_per_atom": 0, "magnetic_order": "none"}, "notes_on_the_results": {"notes": ["The plasma frequency is 4.95 eV in the ab plane and 4.18 along c, with a root mean square of 4.71. On their own k-mesh, these sums have 0.37 states per eV and atom at the Fermi level.", "The resistivity times λ is 13.2 × 10⁻¹⁶ Ω m² in the ab plane and 16.0 along c, with a harmonic mean of 14.0.", "The remaining notes are on the crystal's structure and ground state.", "The crystal's relaxation began in space group Cmcm with 6 atoms in the primitive cell, and ended within 0.03 Å of the higher symmetry of space group I4/mmm.", "Learned potentials relaxed some other structures of this formula and put them higher, and DFT didn't calculate them, so one may still be lower."]}, "run_times": {"this_property": ["r²SCAN single point with band energies, 3 runs (3 atoms, 972 k-points): from 7 s (bands at 153 k-points) to 9 s (bands at 387 k-points) on 4 vCPUs (AMD EPYC), summing to 24 s.", "BoltzTraP2, band interpolation and Boltzmann transport, 2 runs (3 atoms, 2 bands): 6 s (153 irreducible k-points) and 7 s (387 irreducible k-points) on 4 vCPUs (AMD EPYC).", "Together these used 2.5 vCPU-minutes."]}}